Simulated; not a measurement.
{"material": "Fd-3m ZnGa₂O₄(100) on I-42d CdSnAs₂(100)", "family": "junctions of semiconductors and insulators", "design": {"substrate": "CdSnAs2", "film": "ZnGa2O4", "fit": 1}, "method": "One abrupt interface between two stoichiometric slabs in vacuum, at 0 K, with the film strained to the substrate. Indices are on the axes of each space group's standard setting. Each crystal was relaxed beforehand in r²SCAN+rVV10 in VASP. The learned potential PET-MAD ranked its faces and endings, and with D3 chose the arrangement, and but for magnetic metals and some other magnets set the film's thinning and inner displacements and each slab's far face, which DFT holds as they are. r²SCAN+rVV10 in our DFT code (PAW, 480 eV, dipole correction) relaxed up to 6 Å on each side of the interface, and the same atoms of each slab alone, for up to three pairs of endings. The values are those of the pair with the highest work of separation less the cost of its two cuts, which is the potential's less what the bare slabs gain in DFT. That pair's bare film is then compared, by its shape, with a table, made once beforehand, of the substrates that this library's calculations relaxed for the same cut of its face. Here the most like of them lies clearly above the lowest in a cell that tiles this one, of those with no more paired anions. So the film is also started from that lowest slab, strained to fit, and relaxed and run in the same way as the search's. It ends 0.57 J/m² lower, so the work of separation, the film's bare levels and the dipole are that film's. The field that carries the film's band edges to the interface in the joined cell is still fitted with the search's own film. Band edges are those of the unstrained bulk crystals in HSE06, plus any spin–orbit shift, lined up by the atoms' potentials in each slab's middle, and followed to the interface along any field there. The spin–orbit shifts of CdSnAs₂ are HSE06's own, on that build. They're how far the whole zone's edges move, against the mean potential, when the coupling is turned on. The spin–orbit shifts of ZnGa₂O₄ are from r²SCAN in VASP. For ZnGa₂O₄, VASP's first run ended with a residual of over 0.02 in its density, so the shifts are a second's, which left the kinetic energy's density unmixed.", "check_against_measurements": {"summary": "The valence offsets were compared with published measurements on 103 pairs, whatever face was measured, and the conduction offsets on 40, many of them derived from measured gaps. They were 0.91 and 0.93 eV off (root mean square). Half of the valence offsets were within 0.38 eV, but 19 missed by over 1 eV, and the worst by 3.9 eV. Sorted afterwards, those with a face that is said to be made neutral by a partly filled plane, or with a warning of a field, did no better than predicting no change, and those with a gap of over 6 eV were about 1.2 eV off. The work and the dipole are unchecked. About a fifth of the library was added after this comparison: most of its magnets, ordered alloys and semimetals, every crystal of over 24 atoms, and those with Pr, Nd or a noble gas.", "properties": {"valence offset": {"bar": "missed, with a mean error in a change of 0.92 eV, against a bar of 0.35 and 1.76 for predicting no change", "least_change_taken_as_resolved": "0.95 eV"}, "conduction offset": {"bar": "missed, with a mean error in a change of 0.70 eV, against a bar of 0.35 and 1.42 for predicting no change", "least_change_taken_as_resolved": "0.95 eV"}}}, "known_limit": "Our DFT code often warns that a k-mesh, which is shifted off Γ, lacks the crystal's symmetry. For 107 bulk crystals with that warning, the HSE06 gaps were within 0.1 eV of VASP's. Its effect on the slabs is untested.", "warnings": ["Nothing tests how far the two crystals would react in time, or whether this interface could be grown. Other faces, endings or oxygen contents can give very different values."], "caution": "Some of these results are doubtful; see the notes after them.", "substrate": {"formula": "CdSnAs2", "space_group": "I-42d", "lattice_lengths_A": [6.121, 6.121, 11.989], "face": "(100)", "cells_in_the_ending": 1, "outer_planes_before_relaxing": "As₂, Cd₂Sn₂ at 1.5 Å (the cut goes through a plane of As₄, and leaves it partly filled, with As₂)", "on_the_relaxed_bare_face": "each element's outermost atom lies at a depth of 0.0 Å for As, 1.6 Å for Sn and 1.8 Å for Cd", "hse06_gap_eV": 0.18, "r2scan_rvv10_gap_without_spin_orbit_coupling_eV": 0.05, "spin_orbit_coupling_included": true, "bare_ionisation_energy_eV": null, "bare_electron_affinity_eV": null}, "film": {"formula": "ZnGa2O4", "space_group": "Fd-3m", "lattice_lengths_A": [8.322, 8.322, 8.322], "face": "(100)", "cells_in_the_ending": 1, "outer_planes_before_relaxing": "GaO₂, Zn at 1.1 Å, Ga₂O₄ at 2.2 Å (the cut goes through a plane of Ga₂O₄, and leaves it partly filled, with GaO₂)", "on_the_relaxed_bare_face": "each element's outermost atom lies at a depth of 0.0 Å for O, 1.0 Å for Ga and 1.5 Å for Zn", "note": "The lattice lengths are the unstrained crystal's, and the bare levels the strained film's.", "hse06_gap_eV": 4.41, "r2scan_rvv10_gap_without_spin_orbit_coupling_eV": 3.2, "spin_orbit_coupling_included": true, "bare_ionisation_energy_eV": 8.78, "bare_electron_affinity_eV": 4.37}, "fit": "2 cells of ZnGa₂O₄(100) on 1 of CdSnAs₂(100), with [011] along [010], in 73.4 Å² and 190 atoms; the film is strained by +4.0% and +1.9% in the plane and −3.5% along its normal", "values": {"valence_offset_eV": -2.99, "conduction_offset_eV": 1.25, "work_of_separation_J_per_m2": 0.83, "shortest_distance_across_A": 2.17, "interface_dipole_eV": null, "alignment": "straddling (type I), with the lower conduction edge in CdSnAs₂ and the higher valence edge in CdSnAs₂"}, "standard_errors": {}, "definitions": {"valence_offset_eV": "The film's valence edge less the substrate's.", "conduction_offset_eV": "The film's conduction edge less the substrate's.", "work_of_separation_J_per_m2": "The energy to part the interface into two relaxed slabs, with the film still strained.", "shortest_distance_across_A": "The shortest distance between an atom of the substrate and one of the film.", "interface_dipole_eV": "How far joining raises the film's levels against the substrate's, from where a common vacuum level puts them."}, "search": ["the learned potential PET-MAD, with D3's dispersion, relaxed 48 placings of 2 pairs of endings, and has a work of separation of 1.38 J/m² for this one, against its own bare slabs", "CdSnAs₂ ends, before relaxing and in one cell of its face, in As₂, Cd₂Sn₂ at 1.5 Å (the cut goes through a plane of As₄, and leaves it partly filled, with As₂)", "ZnGa₂O₄ ends, before relaxing and in one cell of its face, in GaO₂, Zn at 1.1 Å, Ga₂O₄ at 2.2 Å (the cut goes through a plane of Ga₂O₄, and leaves it partly filled, with GaO₂)"], "other_endings": null, "bonding": "shortest distance across 2.17 Å (O–Sn, the film's atom first); contacts within 1.17 times their covalent radii and 0.7 Å of both atoms' shortest: O–Sn 1.4 per nm² at 2.17 Å, O–Cd 2.7 per nm² at 2.19–2.38 Å, Ga–As 4.1 per nm² at 2.32–2.69 Å, Zn–As 1.4 per nm² at 2.51 Å", "structure": {"cell_A": [[6.121, 0.0, 0.0], [0.0, 11.989, 0.0], [0.0, 0.0, 57.6]], "symbols": "As As Cd Cd Sn Sn As As As As Cd Cd Sn Sn As As As As Cd Cd Sn Sn As As As As Cd Cd Sn Sn As As As As Cd Cd Sn Sn As As As As Cd Cd Sn Sn As As As As Cd Cd Sn Sn As As As As Cd Cd Sn Sn As As O Ga O Zn O O Ga Ga O O Zn O O Ga Ga O O Zn O O Ga Ga O O Zn O O Ga Ga O O Zn O O Ga Ga O O Zn O O Ga Ga O O Zn O O Ga Ga O O Zn O O Ga Ga O O Zn O Ga O O Ga O Zn O O Ga Ga O O Zn O O Ga Ga O O Zn O O Ga Ga O O Zn O O Ga Ga O O Zn O O Ga Ga O O Zn O O Ga Ga O O Zn O O Ga Ga O O Zn O O Ga Ga O O Zn O Ga O", "substrate_atoms": 64, "positions_from_the_learned_potential_A": [[5.05, 0.55, 7.19], [0.71, 10.83, 7.31], [5.69, 2.39, 8.96], [3.65, 6.8, 9.18], [5.61, 8.91, 8.82], [2.97, 11.75, 8.78], [4.46, 10.51, 10.54], [1.38, 7.63, 10.2], [1.67, 1.54, 10.24], [4.61, 4.51, 10.19], [2.96, 8.92, 11.9], [0.07, 0.07, 11.8], [3.08, 3.05, 11.8], [0.05, 5.99, 11.77], [1.53, 4.5, 13.31], [4.56, 1.5, 13.34], [4.62, 7.49, 13.34], [1.53, 10.49, 13.37], [6.12, 3.0, 14.87], [3.06, 5.99, 14.87], [6.12, 8.99, 14.87], [3.06, 0.0, 14.87], [4.59, 10.49, 16.38], [1.5, 7.49, 16.4], [1.56, 1.5, 16.4], [4.59, 4.5, 16.43], [3.06, 8.99, 17.93], [6.12, 0.0, 17.93], [3.06, 3.0, 17.93], [6.12, 5.99, 17.93], [1.53, 4.5, 19.44], [4.56, 1.5, 19.46], [4.62, 7.49, 19.46], [1.53, 10.49, 19.49], [6.12, 3.0, 20.99], [3.06, 5.99, 20.99], [6.12, 8.99, 20.99], [3.06, 0.0, 20.99], [4.59, 10.49, 22.5], [1.5, 7.49, 22.52], [1.56, 1.5, 22.52], [4.59, 4.5, 22.55], [3.06, 8.99, 24.05], [6.12, 0.0, 24.05], [3.06, 3.0, 24.05], [6.12, 5.99, 24.05], [1.53, 4.5, 25.56], [4.56, 1.5, 25.58], [4.62, 7.49, 25.58], [1.53, 10.49, 25.61], [0.11, 2.88, 27.13], [3.04, 6.0, 27.11], [6.09, 9.06, 27.12], [3.05, 11.99, 27.11], [4.66, 10.65, 28.67], [1.51, 7.58, 28.58], [1.46, 1.24, 28.75], [4.6, 4.41, 28.54], [3.15, 9.0, 30.08], [5.71, 0.16, 30.79], [3.0, 2.91, 30.0], [6.08, 6.03, 30.01], [1.36, 4.34, 31.42], [4.64, 7.45, 31.53], [2.49, 2.58, 50.41], [1.11, 1.66, 49.94], [5.83, 6.6, 50.04], [3.63, 2.94, 48.98], [1.12, 4.74, 48.11], [1.23, 1.38, 48.02], [5.7, 5.96, 48.26], [2.56, 5.95, 47.87], [4.07, 1.27, 48.0], [4.11, 4.63, 48.11], [1.15, 3.11, 47.03], [2.86, 5.95, 46.0], [5.54, 5.97, 46.2], [4.24, 4.48, 46.07], [4.22, 1.47, 46.07], [5.56, 2.99, 46.02], [2.87, 3.0, 46.01], [1.08, 5.98, 45.08], [4.22, 1.65, 44.12], [4.22, 4.31, 44.12], [2.69, 2.98, 44.07], [5.75, 2.98, 44.07], [1.16, 4.31, 44.02], [1.16, 1.65, 44.01], [4.22, 5.98, 43.05], [5.92, 2.98, 42.11], [2.52, 2.98, 42.11], [1.16, 1.48, 42.06], [1.16, 4.48, 42.06], [2.52, 5.98, 42.0], [5.92, 5.98, 42.0], [4.22, 2.98, 41.07], [1.16, 4.65, 40.1], [1.16, 1.32, 40.1], [5.75, 5.98, 40.05], [2.69, 5.98, 40.05], [4.22, 1.32, 40.0], [4.22, 4.65, 40.0], [1.16, 2.98, 39.03], [2.86, 5.98, 38.1], [5.58, 5.98, 38.1], [4.22, 4.48, 38.04], [4.22, 1.48, 38.04], [5.58, 2.98, 37.99], [2.86, 2.98, 37.99], [1.16, 6.02, 37.04], [4.22, 1.66, 36.07], [4.22, 4.29, 36.07], [2.66, 2.97, 36.04], [5.76, 2.99, 36.06], [1.16, 4.3, 36.0], [1.14, 1.66, 35.95], [4.29, 5.97, 34.99], [5.9, 2.98, 34.04], [2.46, 2.97, 34.04], [1.04, 1.45, 33.93], [1.16, 4.59, 34.09], [2.59, 5.92, 33.97], [6.0, 5.98, 34.03], [4.2, 2.78, 33.25], [1.21, 1.03, 31.99], [2.88, 0.27, 32.14], [3.99, 1.75, 31.55], [2.49, 8.57, 50.41], [1.11, 7.65, 49.94], [5.83, 0.61, 50.04], [3.63, 8.93, 48.98], [1.12, 10.74, 48.11], [1.23, 7.38, 48.02], [5.7, 11.96, 48.26], [2.56, 11.94, 47.87], [4.07, 7.27, 48.0], [4.11, 10.62, 48.11], [1.15, 9.1, 47.03], [2.86, 11.94, 46.0], [5.54, 11.96, 46.2], [4.24, 10.47, 46.07], [4.22, 7.46, 46.07], [5.56, 8.98, 46.02], [2.87, 8.99, 46.01], [1.08, 11.97, 45.08], [4.22, 7.65, 44.12], [4.22, 10.31, 44.12], [2.69, 8.98, 44.07], [5.75, 8.98, 44.07], [1.16, 10.31, 44.02], [1.16, 7.64, 44.01], [4.22, 11.97, 43.05], [5.92, 8.98, 42.11], [2.52, 8.98, 42.11], [1.16, 7.48, 42.06], [1.16, 10.48, 42.06], [2.52, 11.97, 42.0], [5.92, 11.97, 42.0], [4.22, 8.98, 41.07], [1.16, 10.64, 40.1], [1.16, 7.31, 40.1], [5.75, 11.97, 40.05], [2.69, 11.97, 40.05], [4.22, 7.31, 40.0], [4.22, 10.64, 40.0], [1.16, 8.98, 39.03], [2.86, 11.97, 38.1], [5.58, 11.97, 38.1], [4.22, 10.48, 38.04], [4.22, 7.48, 38.04], [5.58, 8.98, 37.99], [2.86, 8.98, 37.99], [1.16, 0.05, 37.11], [4.23, 7.65, 36.07], [4.24, 10.3, 36.11], [2.7, 8.96, 36.04], [5.76, 8.98, 36.07], [1.17, 10.32, 36.13], [1.17, 7.67, 35.89], [4.31, 11.95, 35.1], [5.93, 9.14, 34.1], [2.54, 9.22, 34.11], [0.99, 7.55, 33.9], [1.17, 10.6, 34.27], [2.58, 0.05, 34.01], [5.96, 11.94, 34.03], [4.22, 9.42, 33.11], [1.45, 7.64, 32.11], [2.7, 6.27, 32.06], [3.89, 10.82, 31.71]], "relaxed_positions_A": [[5.05, 0.55, 7.19], [0.71, 10.83, 7.31], [5.69, 2.39, 8.96], [3.65, 6.8, 9.18], [5.61, 8.91, 8.82], [2.97, 11.75, 8.78], [4.46, 10.51, 10.54], [1.38, 7.63, 10.2], [1.67, 1.54, 10.24], [4.61, 4.51, 10.19], [2.96, 8.92, 11.9], [0.07, 0.07, 11.8], [3.08, 3.05, 11.8], [0.05, 5.99, 11.77], [1.53, 4.5, 13.31], [4.56, 1.5, 13.34], [4.62, 7.49, 13.34], [1.53, 10.49, 13.37], [6.12, 3.0, 14.87], [3.06, 5.99, 14.87], [6.12, 8.99, 14.87], [3.06, 0.0, 14.87], [4.59, 10.49, 16.38], [1.5, 7.49, 16.4], [1.56, 1.5, 16.4], [4.59, 4.5, 16.43], [3.06, 8.99, 17.93], [6.12, 0.0, 17.93], [3.06, 3.0, 17.93], [6.12, 5.99, 17.93], [1.53, 4.5, 19.44], [4.56, 1.5, 19.46], [4.62, 7.49, 19.46], [1.53, 10.49, 19.49], [6.12, 3.0, 20.99], [3.06, 5.99, 20.99], [6.12, 8.99, 20.99], [3.06, 0.0, 20.99], [4.59, 10.49, 22.5], [1.5, 7.49, 22.52], [1.56, 1.5, 22.52], [4.59, 4.5, 22.55], [3.06, 8.99, 24.05], [6.12, 0.0, 24.05], [3.06, 3.0, 24.05], [6.12, 5.99, 24.05], [1.53, 4.5, 25.56], [4.56, 1.5, 25.58], [4.62, 7.49, 25.58], [1.53, 10.49, 25.61], [0.11, 2.87, 27.15], [3.05, 5.99, 27.12], [6.09, 9.05, 27.1], [3.04, 12.0, 27.1], [4.71, 10.69, 28.62], [1.51, 7.6, 28.58], [1.48, 1.24, 28.79], [4.63, 4.43, 28.58], [3.23, 9.01, 29.98], [5.71, 0.15, 30.82], [3.02, 2.93, 30.02], [6.11, 6.08, 30.05], [1.33, 4.31, 31.43], [4.58, 7.44, 31.53], [2.49, 2.58, 50.42], [1.1, 1.65, 49.95], [5.82, 6.6, 50.05], [3.63, 2.93, 48.99], [1.12, 4.74, 48.12], [1.23, 1.38, 48.03], [5.7, 5.96, 48.28], [2.55, 5.95, 47.88], [4.06, 1.27, 48.01], [4.11, 4.62, 48.12], [1.14, 3.11, 47.04], [2.85, 5.94, 46.01], [5.54, 5.97, 46.21], [4.24, 4.48, 46.08], [4.22, 1.46, 46.08], [5.56, 2.98, 46.04], [2.87, 3.0, 46.02], [1.08, 5.98, 45.09], [4.21, 1.65, 44.13], [4.21, 4.31, 44.13], [2.68, 2.98, 44.08], [5.74, 2.98, 44.08], [1.15, 4.31, 44.03], [1.15, 1.65, 44.03], [4.21, 5.98, 43.06], [5.91, 2.98, 42.13], [2.51, 2.98, 42.13], [1.15, 1.48, 42.07], [1.15, 4.48, 42.07], [2.51, 5.98, 42.01], [5.91, 5.98, 42.01], [4.21, 2.98, 41.08], [1.15, 4.65, 40.11], [1.15, 1.31, 40.11], [5.74, 5.98, 40.06], [2.68, 5.98, 40.06], [4.21, 1.31, 40.01], [4.21, 4.64, 40.01], [1.15, 2.98, 39.04], [2.85, 5.98, 38.11], [5.57, 5.98, 38.11], [4.21, 4.48, 38.05], [4.21, 1.48, 38.06], [5.57, 2.98, 38.0], [2.85, 2.98, 38.0], [1.15, 6.02, 37.03], [4.21, 1.65, 36.09], [4.21, 4.29, 36.09], [2.66, 2.96, 36.05], [5.75, 2.98, 36.07], [1.16, 4.3, 36.01], [1.14, 1.66, 35.96], [4.27, 5.97, 34.99], [5.89, 2.97, 34.06], [2.47, 2.96, 34.06], [1.05, 1.45, 33.94], [1.15, 4.58, 34.09], [2.57, 5.92, 33.98], [5.98, 5.96, 34.06], [4.2, 2.79, 33.25], [1.22, 1.02, 32.0], [2.89, 0.27, 32.14], [4.0, 1.77, 31.57], [2.49, 8.57, 50.42], [1.1, 7.65, 49.95], [5.82, 0.61, 50.05], [3.63, 8.93, 48.99], [1.12, 10.74, 48.12], [1.23, 7.38, 48.03], [5.7, 11.95, 48.28], [2.55, 11.94, 47.88], [4.06, 7.26, 48.01], [4.11, 10.62, 48.12], [1.14, 9.1, 47.04], [2.85, 11.94, 46.01], [5.54, 11.96, 46.21], [4.24, 10.47, 46.08], [4.22, 7.46, 46.08], [5.56, 8.98, 46.04], [2.87, 8.99, 46.02], [1.08, 11.97, 45.09], [4.21, 7.64, 44.13], [4.21, 10.3, 44.13], [2.68, 8.97, 44.08], [5.74, 8.97, 44.08], [1.15, 10.3, 44.03], [1.15, 7.64, 44.03], [4.21, 11.97, 43.06], [5.91, 8.97, 42.13], [2.51, 8.97, 42.13], [1.15, 7.48, 42.07], [1.15, 10.47, 42.07], [2.51, 11.97, 42.01], [5.91, 11.97, 42.01], [4.21, 8.97, 41.08], [1.15, 10.64, 40.11], [1.15, 7.31, 40.11], [5.74, 11.97, 40.06], [2.68, 11.97, 40.06], [4.21, 7.31, 40.01], [4.21, 10.64, 40.01], [1.15, 8.97, 39.04], [2.85, 11.97, 38.11], [5.57, 11.97, 38.11], [4.21, 10.47, 38.05], [4.21, 7.48, 38.06], [5.57, 8.97, 38.0], [2.85, 8.97, 38.0], [1.15, 0.04, 37.11], [4.22, 7.65, 36.09], [4.23, 10.31, 36.13], [2.7, 8.96, 36.04], [5.75, 8.98, 36.08], [1.17, 10.32, 36.14], [1.16, 7.68, 35.91], [4.3, 11.95, 35.09], [5.92, 9.14, 34.11], [2.54, 9.22, 34.12], [0.96, 7.53, 33.91], [1.17, 10.6, 34.27], [2.58, 0.06, 34.01], [5.98, 11.94, 34.06], [4.22, 9.39, 33.08], [1.41, 7.61, 32.13], [2.66, 6.26, 32.07], [3.94, 10.84, 31.72]], "largest_force_eV_per_A": 0.078}, "notes_on_the_results": {"warnings": ["CdSnAs₂'s bare levels, and so the dipole, are those of its partly filled plane, and may be far from a real surface's. So may the line-up, where the crystals hardly bond.", "ZnGa₂O₄'s bare levels, and so the dipole, are those of its partly filled plane, and may be far from a real surface's. So may the line-up, where the crystals hardly bond.", "The joined cell has rearranged, moving an atom of O in ZnGa₂O₄ by 2.9 Å, and another search could end elsewhere.", "Alone, the slab of ZnGa₂O₄ has rearranged, moving an atom of O by 2.9 Å. Its bare levels are that slab's, and the work is measured against it.", "The joined cell is the search's own, and wasn't started again from the lower bare film, so it may not be the lowest. A lower one would have a higher work, and could have another line-up and dipole.", "The comparison with measurements had each search's own bare slabs and joined cell, so it doesn't test a work that is found this way.", "The comparison with measurements had no search of the whole zone, and took every spin–orbit shift from r²SCAN, so it doesn't test how the edges of CdSnAs₂ are found here."], "why_null": "Values of bare_ionisation_energy_eV, bare_electron_affinity_eV, interface_dipole_eV and other_endings that aren't known to be sound are left out."}, "run_times": ["structure search with the learned potential PET-MAD and D3 (190 atoms): 592 s on 16 vCPUs (AMD EPYC).", "r²SCAN+rVV10 potentials and edges of a bulk crystal in our DFT code, 2 runs (8 to 14 atoms): 4 to 7 s each on 16 vCPUs (AMD EPYC).", "HSE06 band edges of a bulk crystal in our DFT code, 2 runs (8 to 14 atoms): 13 to 18 s each on 16 vCPUs (AMD EPYC, Intel Xeon).", "r²SCAN+rVV10 relaxation of a slab in our DFT code, 5 runs (64 to 190 atoms): 124 to 2,829 s each on 16 vCPUs (AMD EPYC, Intel Xeon).", "r²SCAN+rVV10 single point of a slab in our DFT code, 5 runs (64 to 190 atoms): 70 to 385 s each on 16 vCPUs (AMD EPYC, Intel Xeon).", "r²SCAN+rVV10 relaxation of the film that starts from the table's slab in our DFT code (126 atoms): 390 s on 16 vCPUs (Intel Xeon).", "r²SCAN+rVV10 single point of the film that starts from the table's slab in our DFT code (126 atoms): 168 s on 16 vCPUs (Intel Xeon).", "HSE06 band edges of CdSnAs₂, at listed points and over the zone, in our DFT code (8 atoms): 20 s on 16 vCPUs (Intel Xeon).", "HSE06 band edges of CdSnAs₂ over the zone, without and with spin–orbit coupling, each started from r²SCAN, in our DFT code (8 atoms): 168 s on 16 vCPUs (Intel Xeon).", "HSE06 band edges of ZnGa₂O₄, at listed points and over the zone, in our DFT code (14 atoms): 19 s on 16 vCPUs (AMD EPYC)."]}